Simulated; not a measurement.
{"series": "Paramagnetic pairs with Zr on a site of Hf in monoclinic HfO₂, at the charge +2", "what_changes": "its partner (a small v is a vacancy)", "about": "These values are gathered from the members' own records, and the series may have further members that aren't given here. A pair of members is compared in the methods that have both. The methods disagree on it if two put it in opposite orders, each by more than any stated margin, and it's otherwise too close to tell if one is within that margin. Signs are counted likewise. A percentage is null where the mean size is within the margin. Agreement between methods doesn't show that they're right.", "quantities": [{"quantity": "the principal hyperfine coupling of ¹⁷⁷Hf, for the shell and along the axis where it's largest in HSE06, in MHz", "methods_and_checks": ["These are calculated by DFT in VASP, in HSE06, a dielectric-dependent PBE0, r²SCAN and PBEsol, all at HSE06's static structure, with no spin–orbit coupling. Even in the hybrids, a small isotropic part can be off by tens of per cent or more for that reason, as each record's tests on radicals show. Each cell has one k-point. For the same spin density a coupling goes as 1/S. Against measured couplings, HSE06's median error in size was 7% for nuclei other than transition-metal guests' own, which passed our check, and 39% for those, which missed it: d³ and d⁵ ions were too small, and the d⁷ and d⁸ ions of Co, Ni and Cu too large."], "members": [{"member": "Cu_i, S = 1/2", "note": "a small coupling of Zr is rough; the PAW file's error in its metal's a is large", "HSE06": -6.14, "DD-PBE0": -6.1, "r²SCAN": -6.51, "PBEsol": -5.84}, {"member": "La_Hf, S = 3/2", "note": "a small coupling of Zr is rough", "HSE06": -8.72, "DD-PBE0": -8.35, "r²SCAN": -7.36, "PBEsol": -5.87}, {"member": "N_O, S = 1/2", "note": "on site 2 of O's 2 kinds (3 Hf at a mean 2.08 Å in the crystal); a small coupling of Zr is rough", "HSE06": 30.5, "DD-PBE0": 30.9, "r²SCAN": 31.3, "PBEsol": 33.9}, {"member": "N_i, S = 1/2", "note": "a small coupling of Zr is rough", "HSE06": 24.1, "DD-PBE0": 24.7, "r²SCAN": 25.8, "PBEsol": 30.3}], "agreement": {"margin": 1.0, "all methods": {"on_each_member's_sign": {"agree": 4, "disagree": 0}, "on_each_pair's_order": {"agree": 5, "disagree": 0, "too_close_to_tell": 1}}, "DD-PBE0 against HSE06": {"on_each_member's_sign": {"agree": 4, "disagree": 0}, "on_each_pair's_order": {"agree": 6, "disagree": 0}, "mean_difference": 0.352, "mean_absolute_difference_as_percent_of_the_mean_size": 2.0, "mean_absolute_difference_in_changes_between_members_as_percent_of_their_mean_size": 1.2}, "r²SCAN against HSE06": {"on_each_member's_sign": {"agree": 4, "disagree": 0}, "on_each_pair's_order": {"agree": 5, "disagree": 0, "too_close_to_tell": 1}, "mean_difference": 0.873, "mean_absolute_difference_as_percent_of_the_mean_size": 6.1, "mean_absolute_difference_in_changes_between_members_as_percent_of_their_mean_size": 4.6}, "PBEsol against HSE06": {"on_each_member's_sign": {"agree": 4, "disagree": 0}, "on_each_pair's_order": {"agree": 5, "disagree": 0, "too_close_to_tell": 1}, "mean_difference": 3.19, "mean_absolute_difference_as_percent_of_the_mean_size": 18.4, "mean_absolute_difference_in_changes_between_members_as_percent_of_their_mean_size": 12.3}}}, {"quantity": "the principal hyperfine coupling of ¹⁷O, for the shell and along the axis where it's largest in HSE06, in MHz", "methods_and_checks": ["These are calculated by DFT in VASP, in HSE06, a dielectric-dependent PBE0, r²SCAN and PBEsol, all at HSE06's static structure, with no spin–orbit coupling. Even in the hybrids, a small isotropic part can be off by tens of per cent or more for that reason, as each record's tests on radicals show. Each cell has one k-point. For the same spin density a coupling goes as 1/S. Against measured couplings, HSE06's median error in size was 7% for nuclei other than transition-metal guests' own, which passed our check, and 39% for those, which missed it: d³ and d⁵ ions were too small, and the d⁷ and d⁸ ions of Co, Ni and Cu too large."], "members": [{"member": "Cu_i, S = 1/2", "note": "a small coupling of Zr is rough; the PAW file's error in its metal's a is large", "HSE06": -72.6, "DD-PBE0": -72.7, "r²SCAN": -80.0, "PBEsol": -71.5}, {"member": "La_Hf, S = 3/2", "note": "a small coupling of Zr is rough", "HSE06": -95.6, "DD-PBE0": -93.0, "r²SCAN": -95.6, "PBEsol": -55.4}, {"member": "N_O, S = 1/2", "note": "on site 2 of O's 2 kinds (3 Hf at a mean 2.08 Å in the crystal); a small coupling of Zr is rough", "HSE06": -57.6, "DD-PBE0": -57.2, "r²SCAN": -67.3, "PBEsol": -53.0}, {"member": "N_i, S = 1/2", "note": "a small coupling of Zr is rough", "HSE06": -70.0, "DD-PBE0": -69.0, "r²SCAN": -77.7, "PBEsol": -60.2}], "agreement": {"margin": 1.0, "all methods": {"on_each_member's_sign": {"agree": 4, "disagree": 0}, "on_each_pair's_order": {"agree": 4, "disagree": 2}}, "DD-PBE0 against HSE06": {"on_each_member's_sign": {"agree": 4, "disagree": 0}, "on_each_pair's_order": {"agree": 6, "disagree": 0}, "mean_difference": 0.975, "mean_absolute_difference_as_percent_of_the_mean_size": 1.4, "mean_absolute_difference_in_changes_between_members_as_percent_of_their_mean_size": 7.5}, "r²SCAN against HSE06": {"on_each_member's_sign": {"agree": 4, "disagree": 0}, "on_each_pair's_order": {"agree": 6, "disagree": 0}, "mean_difference": -6.2, "mean_absolute_difference_as_percent_of_the_mean_size": 8.4, "mean_absolute_difference_in_changes_between_members_as_percent_of_their_mean_size": 25.2}, "PBEsol against HSE06": {"on_each_member's_sign": {"agree": 4, "disagree": 0}, "on_each_pair's_order": {"agree": 4, "disagree": 2}, "mean_difference": 13.9, "mean_absolute_difference_as_percent_of_the_mean_size": 18.8, "mean_absolute_difference_in_changes_between_members_as_percent_of_their_mean_size": 105.1}}}]}